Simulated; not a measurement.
{"property": "ideal shear strength", "host": "Si", "host_structure": "hexagonal-diamond", "load": "shear on (0 0 0 1) along [2 -1 -1 0]", "series": ["Ideal strengths of hexagonal-diamond Si", "The ideal strength of hexagonal-diamond crystals in shear on (0 0 0 1) along [2 -1 -1 0]"], "definition": "The crystal's (0 0 0 1) planes, whose normal is z, are sheared evenly towards [2 -1 -1 0], which is x, with its atoms and the other five stresses relaxed. The ideal strength is the first peak of the true stress against the engineering strain, along a path that keeps the cell's periodicity and the symmetry that the load leaves. It is an upper bound for a crystal with no defects, and real ones usually fail far below it.", "method": "r²SCAN, PBEsol and RPBE each relaxed the crystal and followed its own path, in VASP 6.6.1 (a patched build), in a cell of 4 atoms with 1,536 k-points and Gaussian smearing of 0.1 eV. All values are from plane waves to 600 eV and the PAW dataset Si. Stresses were corrected for the basis's Pulay stress. An optimiser of ours relaxed whatever the load's symmetry leaves free, until what was left should change the stress by about 1% or 0.02 GPa, though a point, even the peak, can be some 6% high where the crystal is about to give way. The highest point was then nudged, within that symmetry, and relaxed again more tightly. A fall of under 2% or 0.03 GPa isn't counted as a peak. The peak is the highest calculated point, so its strain can be off by half a step, and its stress can be about 2% low. HSE06 is a single point at r²SCAN's peak, on 81 k-points. Its stress is the slope of its energy along that path, with r²SCAN's change to the finer mesh added, so it only estimates its own peak. The runs had no spin, and at the highest stress a start from parallel moments found no lower state. r²SCAN's path was tested near its highest stress, and further back if it was unstable there. The test took the phonons by finite displacements (Phonopy), at the 8 wavevectors of a supercell of 32 atoms with 32 k-points, and long waves in every direction from the elastic constants under that stress. It misses instabilities at other wavevectors, and any that has healed by that strain. Wavevectors are in the conventional cell's reciprocal vectors. Gaps are those on the k-mesh. There is no spin–orbit coupling, zero-point motion or temperature.", "known_errors": "On the cases calculated so far, the main method missed its check against published measurements, most of them taken from abstracts or at second hand: a crystal's lowest limit in shear differed from the stress at an indenter's first pop-in by 38% (1.9 GPa) at the median of 22 crystals, and was the higher in 12, and the order was right in 83% of the pairs whose measurements differ by over 30%. In a sample of cases, a finer k-mesh with less smearing moved most peaks by under 1%, but several metals' by up to 7%. Where a curve pauses, the mesh can also decide whether that pause counts as the first peak, and so change the value severalfold. Single points in a second code, our DFT code, on the same structures gave most peak stresses within 2%, and all over 1 GPa within 6%. Where PBEsol's peak was estimated in the same way as HSE06's, as a test, it missed that functional's own by 1% at the median, but by over 10% in a few cases.", "peak_stress_GPa": {"r2SCAN": 10.0, "PBEsol": 7.59, "RPBE": 8.63, "HSE06": 11.5}, "agreement": "The methods span 3.91 GPa, or 41% of their mean size.", "strain_at_the_peak_percent": {"r2SCAN": 24.5, "PBEsol": 23.0, "RPBE": 24.5}, "how_the_path_ends": {"r2SCAN, PBEsol and RPBE": "The stress passes through a smooth peak."}, "earlier_instability": "In r²SCAN no tested phonon or long wave is clearly unstable at a strain of 24.5%, where the stress is 100% of its highest.", "peak_stress_over_modulus_under_this_load_r2SCAN": 0.185, "unstrained_crystal": {"space_group": "P6_3/mmc (194)", "conventional_cell_to_which_the_indices_refer": {"r2SCAN": {"a_ang": 3.829, "c_ang": 6.337, "gamma": 120.0}, "PBEsol": {"a_ang": 3.826, "c_ang": 6.327, "gamma": 120.0}, "RPBE": {"a_ang": 3.872, "c_ang": 6.395, "gamma": 120.0}}, "modulus_under_this_load_from_the_elastic_constants_r2SCAN_GPa": 54, "the_same_from_a_parabola_through_the_path's_first_three_points_r2SCAN_GPa": 54, "structure_r2SCAN": {"cell_ang": [[3.829, 0.0, 0.0], [-1.915, 3.316, 0.0], [0.0, 0.0, 6.337]], "atoms_ang": ["Si 0.000 2.211 0.010", "Si 1.915 1.105 3.178", "Si 0.000 2.211 2.379", "Si 1.915 1.105 5.547"]}}, "path_r2SCAN": {"columns": ["strain_percent", "stress_GPa", "energy_meV_per_atom", "volume_change_percent", "strain_along_z_percent", "the_Si–Si_bond_that_stretches_most_ang", "gap_eV"], "rows": ["0.0 | 0.0 | 0.0 | 0.0 | 0.0 | 2.351 | 0.62", "1.4 | 0.76 | 0.7 | 0.0 | 0.0 | 2.354 | 0.61", "3.5 | 1.89 | 4.2 | 0.0 | 0.0 | 2.36 | 0.56", "7.0 | 3.76 | 16.6 | -0.1 | 0.0 | 2.37 | 0.43", "10.5 | 5.57 | 37.3 | -0.3 | -0.1 | 2.38 | 0.22", "14.0 | 7.26 | 65.7 | -0.6 | -0.1 | 2.391 | 0.0", "17.5 | 8.71 | 101.3 | -0.9 | -0.2 | 2.401 | 0.0", "21.0 | 9.62 | 142.4 | -1.3 | -0.4 | 2.407 | 0.0", "24.5 | 10.0 | 186.5 | -2.0 | -0.7 | 2.411 | 0.0", "28.0 | 9.98 | 231.5 | -2.7 | -1.1 | 2.412 | 0.0", "31.5 | 9.3 | 274.7 | -3.6 | -1.7 | 2.407 | 0.0"]}, "tests_of_stability_r2SCAN": {"columns": ["strain_percent", "lowest_phonon", "stiffness_of_the_softest_long_wave_GPa"], "rows": ["24.5 | 2.07 THz at q = (0, 0, 0.5) | 4.6"]}, "path_PBEsol_strain_percent_and_stress_GPa": "0.0 0.0; 1.4 0.66; 3.5 1.65; 7.0 3.28; 10.5 4.8; 14.0 6.15; 17.5 7.09; 21.0 7.48; 23.0 7.59; 24.5 7.52; 26.2 7.32; 28.0 7.02", "path_RPBE_strain_percent_and_stress_GPa": "0.0 0.0; 1.4 0.69; 3.5 1.73; 7.0 3.42; 10.5 5.05; 14.0 6.54; 17.5 7.76; 21.0 8.39; 24.5 8.63; 28.0 8.3", "at_the_highest_stress_r2SCAN": {"space_group": "C2/c (15)", "stresses_xx_yy_zz_yz_xz_xy_GPa_tension_positive": [0.0, 0.0, 0.0, 0.0, 10.0, 0.0], "bonds_in_the_cell_with_their_lengths_unstrained_and_here_ang": ["2 Si–Si: 2.35 to 2.41", "2 Si–Si: 2.37 to 2.41", "2 Si–Si: 2.35 to 2.34", "2 Si–Si: 2.35 to 2.31"], "structure": {"cell_ang": [[3.749, 0.0, 0.0], [-1.874, 3.344, 0.0], [1.553, 0.0, 6.292]], "atoms_ang": ["Si -0.062 2.251 0.033", "Si 2.589 1.093 3.179", "Si 0.647 2.251 2.339", "Si 3.298 1.093 5.485"]}}, "gaps_there_on_HSE06's_mesh_eV": {"HSE06": 0.0, "r2SCAN": 0.0}, "run_times": ["r²SCAN relaxation of the crystal, in VASP (4 atoms): 160 s on 16 vCPUs (Intel Xeon).", "r²SCAN relaxations along the path, in VASP (4 atoms): 1,076 s on 16 vCPUs (AMD EPYC).", "r²SCAN single point at the peak, and a trial of moments, in VASP (4 atoms): 271 s on 16 vCPUs (AMD EPYC).", "HSE06 single point at the peak, in VASP (4 atoms): 79 s on 32 vCPUs (AMD EPYC).", "r²SCAN single point at the peak, in VASP (4 atoms): 10 s on 16 vCPUs (AMD EPYC).", "r²SCAN phonons and stiffness of the unstrained crystal, in VASP (32 atoms): 492 s on 32 vCPUs (Intel Xeon).", "r²SCAN phonons and stiffness of the strained crystal, in VASP (32 atoms): 1,091 s on 32 vCPUs (AMD EPYC).", "PBEsol relaxation of the crystal, in VASP (4 atoms): 26 s on 16 vCPUs (Intel Xeon).", "PBEsol relaxations along the path, in VASP (4 atoms): 301 s on 16 vCPUs (AMD EPYC).", "RPBE relaxation of the crystal, in VASP (4 atoms): 31 s on 16 vCPUs (AMD EPYC).", "RPBE relaxations along the path, in VASP (4 atoms): 437 s on 16 vCPUs (AMD EPYC)."]}